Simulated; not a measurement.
{"reaction": "InCp + AlH3 → InH + AlH2Cp", "what": "Exchange of ligands in the gas: Cp on In changes places with H on the Al of AlH3.", "abbreviations": {"Cp": "cyclopentadienyl, C5H5"}, "about": "One reaction of two uncharged molecules in the gas. The first is a precursor for atomic layer or chemical vapour deposition, a fragment of one or the product of its earlier exchanges, and the other a co-reactant, etchant, by-product or radical that it may meet. Such reactions run where doses overlap, and are only analogues of those on a surface. The reaction was listed by rule, so the same pair may react faster in another way, and its molecules may never have been made. Each is taken as a monomer, though some, such as BH3 and many of Al's, dimerise. Formulas show which atoms are joined, and no multiple bonds.", "method": {"program": "PySCF 2.15.1, in Gaussian basis sets with density fitting. Elements beyond Kr have scalar-relativistic core potentials, and lighter ones no relativity.", "search": "The learned potential OrbMol-v2 searched each molecule's shapes, conformers and spins. It sought the path from random guesses with the bonds half made, and by drawing the free molecules together, and followed each saddle down on both sides. Isomers of one complex are taken to interconvert freely.", "structures": "The lowest few forms of each molecule and the lowest path's saddles were relaxed in ωB97X-D3(BJ), in def2-TZVP with def2-SVP on C and H. So were that path's intermediates, and the reactants' complex and the deepest one where the potential binds them by over 34 kJ/mol, in one whole spin. That functional also gave the harmonic vibrations (by finite differences), the dipoles, the Mayer bond orders and the Hirshfeld charges, whose free atoms are spherical, spin-restricted Hartree–Fock ones.", "energies": "Single points on those structures in def2-TZVPD, with no counterpoise correction. ωB97M-V is the main method, and each molecule has the spin that is lowest in it. Open shells are unrestricted, and so is a singlet saddle, pair's complex or molecule with a partly filled d shell, where ωB97X-D3(BJ) finds that lower. Those states were tested for stability only in that functional, from which the others start. The d⁰ molecules of Cr, Ru and Os were tested too, unless a doubt says otherwise, but are taken as open shells only where all four functionals prefer that by 8 kJ/mol or more, since exact exchange favours it. Other singlet molecules are restricted and untested. r²SCAN has no exact exchange, and usually puts barriers too low. Spin–orbit coupling is left out, but for the levels of free O, OH and halogen atoms, which are from separate first-order PBE0 runs in our DFT code.", "CCSD(T)": "On restricted Hartree–Fock orbitals with a frozen core, in def2-TZVPP, plus MP2's change on going to def2-QZVPP. It isn't extrapolated to a complete basis. Transition metals' outer s and p shells, and the d shells of Ga to Br and In to I, are correlated in these valence bases with no counterpoise correction, which overbinds their saddles and complexes (by up to 26 kJ/mol, or 39%, in a few tests in MP2).", "thermal_terms": "Ideal gases at 1 bar, of rigid rotors with unscaled harmonic vibrations, each in one conformer. The entropy of modes under about 100 cm⁻¹ is damped by Grimme's formula. All the methods share these terms.", "rates": "Transition-state theory from the free reactants over each saddle, with Eckart's tunnelling. That is in series with their meeting, as hard spheres 5 Å across, and with the products' parting, by detailed balance with such a meeting (or for a single product, with its falling apart at kT/h). They're forward rates, in the limit of high pressure, with any complex in a steady state. An error of 10 kJ/mol changes one eightfold at 300 °C. The shared entropies' error can be tenfold too, and isn't in the spread."}, "known_errors": ["Against measurements on small molecules, ωB97M-V missed three of our five marks. Its reaction enthalpies are off by 7 kJ/mol on average (8%) in 27 cases with no transition metal, which passed, and by 20 (24%) in 14 with one, which missed. Its 16 rates of abstraction are off threefold on average, which passed. Its 12 other rates are off twentyfold, and their changes between like cases by 106%, which missed. The worst are its only two of transition metals: Ti(NMe2)4 with NH3 is ten million times too slow, for no known reason, and Fe(CO)4 with H2, which changes spin, 20,000 times too fast. Its 20 activation energies are off by 7 kJ/mol (42%), which missed. In that order CCSD(T), which lacks that Ti case, is off by 6%, 16%, elevenfold, eightfold and 21%. Four more cases have no calculated rate. Nearly all the rates are of silanes and germanes, and none is of Mo, W, Ru, Rh or Ir, nor of an exchange between centres, a silylation, an addition to an oxo or a transfer of O.", "In 47 random cases with a rate, most of them small, a separate search from other random starts gave one over ten times higher in 1 (2%), by 300,000 times, and over ten times lower in 2.", "DFT refines only the potential's lowest saddle for a stage, unless that fails. "], "molecules": {"InCp": {"spin": "singlet", "reacting_bonds": ["In–C 2.59 Å, order 0.27; summed over that group's 5 donor atoms, 1.35"], "charges_e": ["In +0.23"], "dipole_D": 0.81, "symmetry_number": 5}, "AlH3": {"spin": "singlet", "reacting_bonds": ["Al–H 1.59 Å, order 0.95"], "charges_e": ["Al +0.49"], "dipole_D": 0.0, "symmetry_number": 6}, "InH": {"spin": "singlet", "reacting_bonds": ["In–H 1.84 Å, order 0.95"], "charges_e": ["In +0.23"], "dipole_D": 0.6, "symmetry_number": 1}, "AlH2Cp": {"spin": "singlet", "reacting_bonds": ["Al–C 2.23 Å, order 0.35; summed over that group's 5 donor atoms, 1.88"], "charges_e": ["Al +0.40"], "dipole_D": 1.88, "symmetry_number": 1}}, "reaction_enthalpy_at_298_K_kJ_mol": {"ωB97M-V": 76.3, "PW6B95-D3(BJ)": 77.7, "PBE0-D3(BJ)": 74.7, "r²SCAN-D4": 81.2, "CCSD(T)": 100.7, "range": "26.0 kJ/mol, 32% of their mean size", "signs": "agree"}, "of_which_zero_point_kJ_mol": -1.4, "reaction_entropy_at_298_K_J_mol_K": 15.5, "ωB97M-V_reaction_free_energy_at_1_bar_kJ_mol": {"100 °C": 70.8, "200 °C": 69.6, "300 °C": 68.4, "400 °C": 67.2}, "paths": [{"whole_spin": "singlet", "tries": 64, "path": "The lowest found. A lower one may exist.", "stages": [{"no_barrier": "On the potential the free reactants can fall together into an intermediate with both the old and the new bonds with no barrier. ωB97X-D3(BJ) single points at 21 places on that approach, from +2 to -69 kJ/mol over those molecules in their lowest spins, show none over 4 kJ/mol, though one between two of them wouldn't show, and that functional and basis tend to bind more than ωB97M-V does."}, {"no_saddle_in_DFT": "On the potential the free products can fall together into an intermediate with both the old and the new bonds with no barrier. ωB97X-D3(BJ) single points at 26 places on that approach, from +3 to -154 kJ/mol over those molecules in their lowest spins, rise by 4 kJ/mol, so there may be a barrier of up to about that, but a search from their top found no saddle of this reaction."}], "lowest_complexes_found": [{"what": "an intermediate with both the old and the new bonds", "enthalpy_over_the_free_reactants_at_298_K_kJ_mol": {"ωB97M-V": -45.7, "PW6B95-D3(BJ)": -54.7, "PBE0-D3(BJ)": -63.3, "r²SCAN-D4": -62.3, "range": "17.6 kJ/mol, 31% of their mean size", "signs": "agree"}, "entropy_at_298_K_J_mol_K": -134.5, "parting": ["In–C 2.89 Å, order 0.18; summed over that group's 5 donor atoms, 0.32", "Al–H 1.66 Å, order 0.69"], "forming": ["In–H 2.16 Å, order 0.27", "Al–C 2.06 Å, order 0.66; summed over that group's 5 donor atoms, 0.99"], "other_bonds_between_the_two": ["In–Al 2.86 Å, order 0.28", "In–H 2.25 Å, order 0.24"], "charge_on_the_first_reactants_atoms_e": 0.16}]}], "rates": {"no_saddle": "The methods enter only by the reaction's free energy, so their agreement says nothing of the rate's error.", "°C": [100, 200, 300, 400], "log10_rate_constant_cm3_per_molecule_and_s": {"ωB97M-V": [-19.4, -17.2, -15.7, -14.6], "PW6B95-D3(BJ)": [-19.6, -17.3, -15.8, -14.7], "PBE0-D3(BJ)": [-19.2, -17.0, -15.5, -14.5], "r²SCAN-D4": [-20.1, -17.7, -16.1, -15.0], "CCSD(T)": [-22.8, -19.8, -17.9, -16.5], "range": [3.6, 2.8, 2.4, 2.0]}, "ωB97M-V_log10_chance_per_collision": [-10.1, -7.8, -6.4, -5.4], "ωB97M-V_limited_at_300_°C_by": "the products' parting, so this is only a ceiling, and the need to line up can make the real rate far lower"}, "doubts": ["Some of these results are doubtful; see the notes after them."], "notes_on_the_results": {"doubts": ["A stage of the singlet path has no saddle in DFT, and its rate takes that stage to be no bottleneck."]}, "run_times": ["search over shapes, conformers and spins, with the learned potential OrbMol-v2, 4 runs (2 to 13 atoms): 13 to 33 s each on 4 vCPUs (AMD EPYC, Intel Xeon).", "ωB97X-D3(BJ) relaxations and vibrations, and single points in four functionals, in PySCF, 4 runs (2 to 13 atoms): 10 to 369 s each on 4 vCPUs (AMD EPYC, Intel Xeon).", "search for a reaction's path, with the learned potential OrbMol-v2 (15 atoms): 312 s on 16 vCPUs (AMD EPYC).", "ωB97X-D3(BJ) single points along a path, in PySCF (15 atoms): 140 s on 8 vCPUs (AMD EPYC).", "ωB97X-D3(BJ) single points along a path, and a saddle search from its top, in PySCF (15 atoms): 1,650 s on 8 vCPUs (AMD EPYC).", "ωB97X-D3(BJ) relaxation of a complex, its vibrations, and single points in four functionals, in PySCF (15 atoms): 680 s on 8 vCPUs (AMD EPYC).", "CCSD(T) in a triple-zeta basis, and MP2 in that and a quadruple-zeta one, in PySCF (11 atoms): 624 s on 16 vCPUs (Intel Xeon).", "CCSD(T) in a triple-zeta basis, and MP2 in that and a quadruple-zeta one, in PySCF, 2 runs (2 to 4 atoms): 5 to 7 s each on 4 vCPUs (AMD EPYC).", "CCSD(T) in a triple-zeta basis, and MP2 in that and a quadruple-zeta one, in PySCF (13 atoms): 626 s on 8 vCPUs (AMD EPYC)."]}